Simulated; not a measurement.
{"series": "Thermal ALD on Ir(100) from Ir(MeCp)(cod)", "what_changes": "the co-reactant", "about": "These values are gathered from the members' own records, and the series may have further members that aren't given here. A pair of members is compared in the methods that have both. The methods disagree on it if two put it in opposite orders, each by more than any stated margin, and it's otherwise too close to tell if one is within that margin. Signs are counted likewise. A percentage is null where the mean size is within the margin. Agreement between methods doesn't show that they're right.", "quantities": [{"quantity": "the lowest temperature at which the film grows, limited or not, in K", "methods_and_checks": ["Our own mean-field simulations of thermal ALD on one face of the film, every 25 °C from 50 to 650 °C, with rate constants from plane-wave DFT: rev-vdW-DF2's structures and vibrations, and each functional's single points. Doses are 10 Pa of the precursor for 2 s and 100 Pa of each co-reactant for 10 s. optB88-vdW is close kin to rev-vdW-DF2, and RPBE has no dispersion, which can give a molecule a false barrier to landing. The model has only the film's own surface and buries free carbon only where a quantity says so, so it can miss the decomposition that ends a real window. It assumes that by-products never return, so that an uphill cycle can run, that a dose of Si or B limits itself, and that just one layer of a compound film can react in a cycle, and mixes freely. It also assumes that H and a co-reactant's own species don't crowd the precursor's, though in DFT's layers they do. Many windows rest on that, so a note gives rev-vdW-DF2's value with shared crowding where it differs. Each cycle has its own list of steps, whose choice can change a carbon-bearing precursor's growth hundreds of times, and decide whether there is any. A full layer can jam, since a step's products need their whole size in it, which can give a false lack of growth. Growth can be very sensitive to those sizes: making one residue 7% smaller cut one cycle's a hundredfold, and giving fragments that differ only in H their own sizes, in place of one, moved some onsets by over 200 K, in several functionals alike. Growth counts as the film's where it's near its composition, the precursor doesn't go on depositing with its residues, and no one foreign solid stays favoured, with over one atom a nm² of its foreign elements on the face, through all the doses (in unlimited growth, the precursor's) of the last cycle, or of most of the last ones where they swing. One usually is after some dose, so a real film may be impure. Growth doesn't count as self-limited where a longer dose of the precursor, or of a co-reactant with Al or Zn, was found to raise the deposit steeply, to several layers. All four functionals put every checked deposition from a halide, a carbonyl or RuO4 too far uphill, by about half of its enthalpy's mean size, so a lack of growth, or etching, may be false even where they agree. This model missed our pass mark against published processes (70% of each outcome right, and temperatures within 50 K, better than guessing their median and 75% in order). So did an earlier version, whose cases guided its changes. It ran at its own doses, on flat faces, and is fitted to no case, but wasn't built blind to any. Growth counted, self-limited or not, at any temperature that the paper tried, unless one foreign solid stayed favoured. The figures are rev-vdW-DF2's. Its new cases are too few for a pass. Of 6 processes that grew the metal, it grew it in 3, but all of those are just old cases with one more dose. In 6 that grew an oxide or a nitride, it grew no metal, but nothing else either. For 7 precursors, its temperatures of decomposition were a mean 219 K from the published ones (42% of the absolute temperature; +162 K with its sign), or 120 K (23%; +40 K) if their carbon can become graphite, against 85 K for guessing their median. Many of the published ones are only upper bounds, and one is disputed. On the old cases, which are no test of the changes, it grew the metal in 19 of the 24 that did (RPBE in 4, and rev-vdW-DF2 in 2 if every adsorbate crowds every other), and wrongly in 3 of the 11 that didn't. It was off by 78 K (16%; +58 K) in 18 lowest reported temperatures of growth, against 47 K for guessing, and by 267 K (50%; +255 K) in 8 of decomposition, or 126 K (24%; +37 K) with graphite, against 86 K. Temperatures outside 50 to 650 °C count as those ends, and without graphite 9 of the 15 precursors didn't decompose below 650 °C. Most of the processes that grew the metal burn the ligands of Ru, Rh or Ir, and none confirms the model's growth from a chloride, or of a silicide or an aluminide. The model also missed our pass mark on published processes for Co, Cu, Ni, Pt, W and four nitrides, with no silicide or aluminide among them. They were listed beforehand, but the model was then changed after runs on closely related cycles, and a few weren't calculated. In rev-vdW-DF2 it grew the metal in 13 of 15 that did (7 if every adsorbate crowds every other, and 4 in RPBE), though two of those were only a Cu precursor's own decomposition. The count stayed at 13 until more of nitrogen's steps were added, which made it 14, but that came after these results had been seen, so the gain is no test. It grew the metal in just 2 of 12 more that had been set aside as poorer tests. It grew a conducting nitride in 2 of 10 that did, and only from 450 °C. Of 28 that gave an oxide, another nitride or nothing, it wrongly grew the conductor in 11 (4 with that crowding), and nothing in 14. With O₂ or O₃ as the only co-reactant, all 12 processes of Co, Cu, Ni and W really gave oxides, but it gave the metal in 7. It was off by a mean 122 K (23% of the absolute temperature; +89 K with its sign) in 11 lowest reported temperatures of growth, most of all on the nitrides, against 79 K for guessing their median. In 11 temperatures of decomposition, many only bounds and none on Cu or Ni, it was off by 264 K (51%; +264 K), or 135 K (26%; +84 K) with graphite, against 66 K. Those figures count as 650 °C the 2 that didn't grow below that, and the 7 that didn't decompose (1 with graphite)."], "members": [{"member": "CH3OH", "note": "None up to 923 K in rev-vdW-DF2, r²SCAN+rVV10, optB88-vdW and RPBE. The precursor's carbon has no sink in the model's main runs, so any that stays shuts the face, and limits the growth by assumption. A lack of deposition by the precursor alone, or a window's upper end, is therefore no sign that it's stable. In the other limit, if its carbon can also become graphite with no barrier, which may be too easy, the precursor alone first goes on depositing at 325 °C in rev-vdW-DF2. Only bare C atoms and chains become graphite, so any other fragments can jam the face, and delay that by over 100 K."}, {"member": "H2", "note": "None up to 923 K in RPBE. With shared crowding, 623 K. At 350 °C rev-vdW-DF2 favours solid C after Ir(MeCp)(cod), by 0.96 eV an atom. The model keeps such atoms on top, for another dose to remove, so a real film may be less pure, or that solid. The precursor's carbon has no sink in the model's main runs, so any that stays shuts the face, and limits the growth by assumption. A lack of deposition by the precursor alone, or a window's upper end, is therefore no sign that it's stable. In the other limit, if its carbon can also become graphite with no barrier, which may be too easy, the precursor alone first goes on depositing at 325 °C in rev-vdW-DF2. Only bare C atoms and chains become graphite, so any other fragments can jam the face, and delay that by over 100 K.", "rev-vdW-DF2": 548.0, "r²SCAN+rVV10": 548.0, "optB88-vdW": 523.0}, {"member": "H2O", "note": "None up to 923 K in RPBE. With shared crowding, none. At 350 °C rev-vdW-DF2 favours solid C after Ir(MeCp)(cod), by 0.87 eV an atom. The model keeps such atoms on top, for another dose to remove, so a real film may be less pure, or that solid. The precursor's carbon has no sink in the model's main runs, so any that stays shuts the face, and limits the growth by assumption. A lack of deposition by the precursor alone, or a window's upper end, is therefore no sign that it's stable. In the other limit, if its carbon can also become graphite with no barrier, which may be too easy, the precursor alone first goes on depositing at 325 °C in rev-vdW-DF2. Only bare C atoms and chains become graphite, so any other fragments can jam the face, and delay that by over 100 K. At 275 °C in rev-vdW-DF2 the cycles don't settle, but swing, and their mean is given. Such swings need the model's uniform layer, and may not be real.", "rev-vdW-DF2": 548.0, "r²SCAN+rVV10": 573.0, "optB88-vdW": 548.0}, {"member": "HCOOH", "note": "None up to 923 K in RPBE. With shared crowding, none. The cycles already deposit from 573 K in rev-vdW-DF2 (solid C), 648 K in r²SCAN+rVV10 (solid C) and 573 K in optB88-vdW (solid C), and only the favouring of that solid keeps this from counting. How much of it would form wasn't calculated. The precursor's carbon has no sink in the model's main runs, so any that stays shuts the face, and limits the growth by assumption. A lack of deposition by the precursor alone, or a window's upper end, is therefore no sign that it's stable. In the other limit, if its carbon can also become graphite with no barrier, which may be too easy, the precursor alone first goes on depositing at 325 °C in rev-vdW-DF2. Only bare C atoms and chains become graphite, so any other fragments can jam the face, and delay that by over 100 K. At 350 °C in r²SCAN+rVV10; 325 °C in optB88-vdW the cycles don't settle, but swing, and their mean is given. Such swings need the model's uniform layer, and may not be real.", "rev-vdW-DF2": 798.0, "r²SCAN+rVV10": 898.0, "optB88-vdW": 798.0}, {"member": "N2H4", "note": "None up to 923 K in RPBE. With shared crowding, 698 K. At 375 °C rev-vdW-DF2 favours solid C after Ir(MeCp)(cod), by 0.94 eV an atom. The model keeps such atoms on top, for another dose to remove, so a real film may be less pure, or that solid. The precursor's carbon has no sink in the model's main runs, so any that stays shuts the face, and limits the growth by assumption. A lack of deposition by the precursor alone, or a window's upper end, is therefore no sign that it's stable. In the other limit, if its carbon can also become graphite with no barrier, which may be too easy, the precursor alone first goes on depositing at 325 °C in rev-vdW-DF2. Only bare C atoms and chains become graphite, so any other fragments can jam the face, and delay that by over 100 K. At 325 °C in optB88-vdW the cycles don't settle, but swing, and their mean is given. Such swings need the model's uniform layer, and may not be real.", "rev-vdW-DF2": 598.0, "r²SCAN+rVV10": 648.0, "optB88-vdW": 598.0}, {"member": "NH3", "note": "None up to 923 K in RPBE. With shared crowding, none. The cycles already deposit from 623 K in rev-vdW-DF2 (solid C), and only the favouring of that solid keeps this from counting. How much of it would form wasn't calculated. At 400 °C rev-vdW-DF2 favours solid C after Ir(MeCp)(cod), by 0.92 eV an atom. The model keeps such atoms on top, for another dose to remove, so a real film may be less pure, or that solid. The precursor's carbon has no sink in the model's main runs, so any that stays shuts the face, and limits the growth by assumption. A lack of deposition by the precursor alone, or a window's upper end, is therefore no sign that it's stable. In the other limit, if its carbon can also become graphite with no barrier, which may be too easy, the precursor alone first goes on depositing at 325 °C in rev-vdW-DF2. Only bare C atoms and chains become graphite, so any other fragments can jam the face, and delay that by over 100 K. At 350 to 375 °C in rev-vdW-DF2; 350 °C in optB88-vdW the cycles don't settle, but swing, and their mean is given. Such swings need the model's uniform layer, and may not be real.", "rev-vdW-DF2": 648.0, "r²SCAN+rVV10": 673.0, "optB88-vdW": 623.0}, {"member": "O2", "note": "None up to 923 K in RPBE. With shared crowding, none. At 300 °C rev-vdW-DF2 favours solid C after Ir(MeCp)(cod), by 0.84 eV an atom; and IrO2 after O2, by 0.42 eV an atom. The model keeps such atoms on top, for another dose to remove, so a real film may be less pure, or that solid. The precursor's carbon has no sink in the model's main runs, so any that stays shuts the face, and limits the growth by assumption. A lack of deposition by the precursor alone, or a window's upper end, is therefore no sign that it's stable. In the other limit, if its carbon can also become graphite with no barrier, which may be too easy, the precursor alone first goes on depositing at 325 °C in rev-vdW-DF2. Only bare C atoms and chains become graphite, so any other fragments can jam the face, and delay that by over 100 K. IrO2 or IrO3 leaves as fast as its vapour pressure in the model allows at 325 to 650 °C in rev-vdW-DF2; 500 to 650 °C in r²SCAN+rVV10; 350 to 650 °C in optB88-vdW. That rate is an upper bound, and the pressure can be several powers of ten off, so any etching, onset or end of growth there is unsure. At 250 °C in r²SCAN+rVV10; 225 °C in optB88-vdW the cycles don't settle, but swing, and their mean is given. Such swings need the model's uniform layer, and may not be real. Up to 400 °C the film is etched as IrO3 in only some functionals (375 to 400 °C in rev-vdW-DF2; 400 °C in optB88-vdW; 50 to 400 °C in RPBE), so that may be their error. At 50 °C that gas's vapour pressure is about 1e-21 Pa in rev-vdW-DF2, 1e-30 Pa in r²SCAN+rVV10, 1e-22 Pa in optB88-vdW and 1e2 Pa in RPBE.", "rev-vdW-DF2": 498.0, "r²SCAN+rVV10": 523.0, "optB88-vdW": 498.0}, {"member": "O2 and then H2", "note": "None up to 923 K in RPBE. With shared crowding, 598 K. At 275 °C rev-vdW-DF2 favours solid C after Ir(MeCp)(cod), by 0.97 eV an atom; and IrO2 after O2, by 0.44 eV an atom. The model keeps such atoms on top, for another dose to remove, so a real film may be less pure, or that solid. The precursor's carbon has no sink in the model's main runs, so any that stays shuts the face, and limits the growth by assumption. A lack of deposition by the precursor alone, or a window's upper end, is therefore no sign that it's stable. In the other limit, if its carbon can also become graphite with no barrier, which may be too easy, the precursor alone first goes on depositing at 325 °C in rev-vdW-DF2. Only bare C atoms and chains become graphite, so any other fragments can jam the face, and delay that by over 100 K. IrO2 or IrO3 leaves as fast as its vapour pressure in the model allows at 325 to 650 °C in rev-vdW-DF2; 500 to 650 °C in r²SCAN+rVV10; 350 to 650 °C in optB88-vdW. That rate is an upper bound, and the pressure can be several powers of ten off, so any etching, onset or end of growth there is unsure. Up to 400 °C the film is etched as IrO3 in only some functionals (375 to 400 °C in rev-vdW-DF2; 400 °C in optB88-vdW; 50 to 400 °C in RPBE), so that may be their error. At 50 °C that gas's vapour pressure is about 1e-21 Pa in rev-vdW-DF2, 1e-30 Pa in r²SCAN+rVV10, 1e-22 Pa in optB88-vdW and 1e2 Pa in RPBE.", "rev-vdW-DF2": 473.0, "r²SCAN+rVV10": 523.0, "optB88-vdW": 498.0}, {"member": "O3", "note": "None up to 923 K in RPBE. With shared crowding, none. At 300 °C rev-vdW-DF2 favours solid C after Ir(MeCp)(cod), by 0.84 eV an atom; and IrO2 after O3, by 0.43 eV an atom. The model keeps such atoms on top, for another dose to remove, so a real film may be less pure, or that solid. The precursor's carbon has no sink in the model's main runs, so any that stays shuts the face, and limits the growth by assumption. A lack of deposition by the precursor alone, or a window's upper end, is therefore no sign that it's stable. In the other limit, if its carbon can also become graphite with no barrier, which may be too easy, the precursor alone first goes on depositing at 325 °C in rev-vdW-DF2. Only bare C atoms and chains become graphite, so any other fragments can jam the face, and delay that by over 100 K. IrO2 or IrO3 leaves as fast as its vapour pressure in the model allows at 325 to 650 °C in rev-vdW-DF2; 500 to 650 °C in r²SCAN+rVV10; 350 to 650 °C in optB88-vdW. That rate is an upper bound, and the pressure can be several powers of ten off, so any etching, onset or end of growth there is unsure. At 250 °C in r²SCAN+rVV10; 225 °C in optB88-vdW the cycles don't settle, but swing, and their mean is given. Such swings need the model's uniform layer, and may not be real. Up to 400 °C the film is etched as IrO3 in only some functionals (375 to 400 °C in rev-vdW-DF2; 400 °C in optB88-vdW; 50 to 400 °C in RPBE), so that may be their error. At 50 °C that gas's vapour pressure is about 1e-21 Pa in rev-vdW-DF2, 1e-30 Pa in r²SCAN+rVV10, 1e-22 Pa in optB88-vdW and 1e2 Pa in RPBE.", "rev-vdW-DF2": 498.0, "r²SCAN+rVV10": 523.0, "optB88-vdW": 498.0}, {"member": "O3 and then H2", "note": "None up to 923 K in RPBE. With shared crowding, 598 K. At 275 °C rev-vdW-DF2 favours solid C after Ir(MeCp)(cod), by 0.97 eV an atom; and IrO2 after O3, by 0.45 eV an atom. The model keeps such atoms on top, for another dose to remove, so a real film may be less pure, or that solid. The precursor's carbon has no sink in the model's main runs, so any that stays shuts the face, and limits the growth by assumption. A lack of deposition by the precursor alone, or a window's upper end, is therefore no sign that it's stable. In the other limit, if its carbon can also become graphite with no barrier, which may be too easy, the precursor alone first goes on depositing at 325 °C in rev-vdW-DF2. Only bare C atoms and chains become graphite, so any other fragments can jam the face, and delay that by over 100 K. IrO2 or IrO3 leaves as fast as its vapour pressure in the model allows at 325 to 650 °C in rev-vdW-DF2; 500 to 650 °C in r²SCAN+rVV10; 350 to 650 °C in optB88-vdW. That rate is an upper bound, and the pressure can be several powers of ten off, so any etching, onset or end of growth there is unsure. Up to 400 °C the film is etched as IrO3 in only some functionals (375 to 400 °C in rev-vdW-DF2; 400 °C in optB88-vdW; 50 to 400 °C in RPBE), so that may be their error. At 50 °C that gas's vapour pressure is about 1e-21 Pa in rev-vdW-DF2, 1e-30 Pa in r²SCAN+rVV10, 1e-22 Pa in optB88-vdW and 1e2 Pa in RPBE.", "rev-vdW-DF2": 473.0, "r²SCAN+rVV10": 523.0, "optB88-vdW": 498.0}], "agreement": {"margin": 25.0, "all methods": {"on_each_member's_sign": {"agree": 9, "disagree": 0}, "on_each_pair's_order": {"agree": 24, "disagree": 0, "too_close_to_tell": 12}}, "r²SCAN+rVV10 against rev-vdW-DF2": {"on_each_member's_sign": {"agree": 9, "disagree": 0}, "on_each_pair's_order": {"agree": 24, "disagree": 0, "too_close_to_tell": 12}, "mean_difference": 38.9, "mean_absolute_difference_as_percent_of_the_mean_size": 6.9, "mean_absolute_difference_in_changes_between_members_as_percent_of_their_mean_size": 26.5}, "optB88-vdW against rev-vdW-DF2": {"on_each_member's_sign": {"agree": 9, "disagree": 0}, "on_each_pair's_order": {"agree": 24, "disagree": 0, "too_close_to_tell": 12}, "mean_difference": 0.0, "mean_absolute_difference_as_percent_of_the_mean_size": 2.0, "mean_absolute_difference_in_changes_between_members_as_percent_of_their_mean_size": 16.9}}}, {"quantity": "the width of the film's window of self-limited growth up to 400 °C, in K (25 for each temperature in it)", "methods_and_checks": ["Our own mean-field simulations of thermal ALD on one face of the film, every 25 °C from 50 to 650 °C, with rate constants from plane-wave DFT: rev-vdW-DF2's structures and vibrations, and each functional's single points. Doses are 10 Pa of the precursor for 2 s and 100 Pa of each co-reactant for 10 s. optB88-vdW is close kin to rev-vdW-DF2, and RPBE has no dispersion, which can give a molecule a false barrier to landing. The model has only the film's own surface and buries free carbon only where a quantity says so, so it can miss the decomposition that ends a real window. It assumes that by-products never return, so that an uphill cycle can run, that a dose of Si or B limits itself, and that just one layer of a compound film can react in a cycle, and mixes freely. It also assumes that H and a co-reactant's own species don't crowd the precursor's, though in DFT's layers they do. Many windows rest on that, so a note gives rev-vdW-DF2's value with shared crowding where it differs. Each cycle has its own list of steps, whose choice can change a carbon-bearing precursor's growth hundreds of times, and decide whether there is any. A full layer can jam, since a step's products need their whole size in it, which can give a false lack of growth. Growth can be very sensitive to those sizes: making one residue 7% smaller cut one cycle's a hundredfold, and giving fragments that differ only in H their own sizes, in place of one, moved some onsets by over 200 K, in several functionals alike. Growth counts as the film's where it's near its composition, the precursor doesn't go on depositing with its residues, and no one foreign solid stays favoured, with over one atom a nm² of its foreign elements on the face, through all the doses (in unlimited growth, the precursor's) of the last cycle, or of most of the last ones where they swing. One usually is after some dose, so a real film may be impure. Growth doesn't count as self-limited where a longer dose of the precursor, or of a co-reactant with Al or Zn, was found to raise the deposit steeply, to several layers. All four functionals put every checked deposition from a halide, a carbonyl or RuO4 too far uphill, by about half of its enthalpy's mean size, so a lack of growth, or etching, may be false even where they agree. This model missed our pass mark against published processes (70% of each outcome right, and temperatures within 50 K, better than guessing their median and 75% in order). So did an earlier version, whose cases guided its changes. It ran at its own doses, on flat faces, and is fitted to no case, but wasn't built blind to any. Growth counted, self-limited or not, at any temperature that the paper tried, unless one foreign solid stayed favoured. The figures are rev-vdW-DF2's. Its new cases are too few for a pass. Of 6 processes that grew the metal, it grew it in 3, but all of those are just old cases with one more dose. In 6 that grew an oxide or a nitride, it grew no metal, but nothing else either. For 7 precursors, its temperatures of decomposition were a mean 219 K from the published ones (42% of the absolute temperature; +162 K with its sign), or 120 K (23%; +40 K) if their carbon can become graphite, against 85 K for guessing their median. Many of the published ones are only upper bounds, and one is disputed. On the old cases, which are no test of the changes, it grew the metal in 19 of the 24 that did (RPBE in 4, and rev-vdW-DF2 in 2 if every adsorbate crowds every other), and wrongly in 3 of the 11 that didn't. It was off by 78 K (16%; +58 K) in 18 lowest reported temperatures of growth, against 47 K for guessing, and by 267 K (50%; +255 K) in 8 of decomposition, or 126 K (24%; +37 K) with graphite, against 86 K. Temperatures outside 50 to 650 °C count as those ends, and without graphite 9 of the 15 precursors didn't decompose below 650 °C. Most of the processes that grew the metal burn the ligands of Ru, Rh or Ir, and none confirms the model's growth from a chloride, or of a silicide or an aluminide. The model also missed our pass mark on published processes for Co, Cu, Ni, Pt, W and four nitrides, with no silicide or aluminide among them. They were listed beforehand, but the model was then changed after runs on closely related cycles, and a few weren't calculated. In rev-vdW-DF2 it grew the metal in 13 of 15 that did (7 if every adsorbate crowds every other, and 4 in RPBE), though two of those were only a Cu precursor's own decomposition. The count stayed at 13 until more of nitrogen's steps were added, which made it 14, but that came after these results had been seen, so the gain is no test. It grew the metal in just 2 of 12 more that had been set aside as poorer tests. It grew a conducting nitride in 2 of 10 that did, and only from 450 °C. Of 28 that gave an oxide, another nitride or nothing, it wrongly grew the conductor in 11 (4 with that crowding), and nothing in 14. With O₂ or O₃ as the only co-reactant, all 12 processes of Co, Cu, Ni and W really gave oxides, but it gave the metal in 7. It was off by a mean 122 K (23% of the absolute temperature; +89 K with its sign) in 11 lowest reported temperatures of growth, most of all on the nitrides, against 79 K for guessing their median. In 11 temperatures of decomposition, many only bounds and none on Cu or Ni, it was off by 264 K (51%; +264 K), or 135 K (26%; +84 K) with graphite, against 66 K. Those figures count as 650 °C the 2 that didn't grow below that, and the 7 that didn't decompose (1 with graphite)."], "members": [{"member": "CH3OH", "note": "The precursor's carbon has no sink in the model's main runs, so any that stays shuts the face, and limits the growth by assumption. A lack of deposition by the precursor alone, or a window's upper end, is therefore no sign that it's stable. In the other limit, if its carbon can also become graphite with no barrier, which may be too easy, the precursor alone first goes on depositing at 325 °C in rev-vdW-DF2. Only bare C atoms and chains become graphite, so any other fragments can jam the face, and delay that by over 100 K.", "rev-vdW-DF2": 0.0, "r²SCAN+rVV10": 0.0, "optB88-vdW": 0.0, "RPBE": 0.0}, {"member": "H2", "note": "With shared crowding, 75 K. The precursor's own deposition leaves 50 K of rev-vdW-DF2's window if its carbon can also become graphite with no barrier. At 350 °C rev-vdW-DF2 favours solid C after Ir(MeCp)(cod), by 0.96 eV an atom. The model keeps such atoms on top, for another dose to remove, so a real film may be less pure, or that solid. The precursor's carbon has no sink in the model's main runs, so any that stays shuts the face, and limits the growth by assumption. A lack of deposition by the precursor alone, or a window's upper end, is therefore no sign that it's stable. In the other limit, if its carbon can also become graphite with no barrier, which may be too easy, the precursor alone first goes on depositing at 325 °C in rev-vdW-DF2. Only bare C atoms and chains become graphite, so any other fragments can jam the face, and delay that by over 100 K.", "rev-vdW-DF2": 150.0, "r²SCAN+rVV10": 150.0, "optB88-vdW": 175.0, "RPBE": 0.0}, {"member": "H2O", "note": "With shared crowding, 0 K. The precursor's own deposition leaves 50 K of rev-vdW-DF2's window if its carbon can also become graphite with no barrier. At 350 °C rev-vdW-DF2 favours solid C after Ir(MeCp)(cod), by 0.87 eV an atom. The model keeps such atoms on top, for another dose to remove, so a real film may be less pure, or that solid. The precursor's carbon has no sink in the model's main runs, so any that stays shuts the face, and limits the growth by assumption. A lack of deposition by the precursor alone, or a window's upper end, is therefore no sign that it's stable. In the other limit, if its carbon can also become graphite with no barrier, which may be too easy, the precursor alone first goes on depositing at 325 °C in rev-vdW-DF2. Only bare C atoms and chains become graphite, so any other fragments can jam the face, and delay that by over 100 K. At 275 °C in rev-vdW-DF2 the cycles don't settle, but swing, and their mean is given. Such swings need the model's uniform layer, and may not be real.", "rev-vdW-DF2": 150.0, "r²SCAN+rVV10": 125.0, "optB88-vdW": 150.0, "RPBE": 0.0}, {"member": "HCOOH", "note": "The precursor's carbon has no sink in the model's main runs, so any that stays shuts the face, and limits the growth by assumption. A lack of deposition by the precursor alone, or a window's upper end, is therefore no sign that it's stable. In the other limit, if its carbon can also become graphite with no barrier, which may be too easy, the precursor alone first goes on depositing at 325 °C in rev-vdW-DF2. Only bare C atoms and chains become graphite, so any other fragments can jam the face, and delay that by over 100 K. At 350 °C in r²SCAN+rVV10; 325 °C in optB88-vdW the cycles don't settle, but swing, and their mean is given. Such swings need the model's uniform layer, and may not be real.", "rev-vdW-DF2": 0.0, "r²SCAN+rVV10": 0.0, "optB88-vdW": 0.0, "RPBE": 0.0}, {"member": "N2H4", "note": "With shared crowding, 0 K. The precursor's own deposition leaves 0 K of rev-vdW-DF2's window if its carbon can also become graphite with no barrier. At 375 °C rev-vdW-DF2 favours solid C after Ir(MeCp)(cod), by 0.94 eV an atom. The model keeps such atoms on top, for another dose to remove, so a real film may be less pure, or that solid. The precursor's carbon has no sink in the model's main runs, so any that stays shuts the face, and limits the growth by assumption. A lack of deposition by the precursor alone, or a window's upper end, is therefore no sign that it's stable. In the other limit, if its carbon can also become graphite with no barrier, which may be too easy, the precursor alone first goes on depositing at 325 °C in rev-vdW-DF2. Only bare C atoms and chains become graphite, so any other fragments can jam the face, and delay that by over 100 K. At 325 °C in optB88-vdW the cycles don't settle, but swing, and their mean is given. Such swings need the model's uniform layer, and may not be real.", "rev-vdW-DF2": 100.0, "r²SCAN+rVV10": 50.0, "optB88-vdW": 100.0, "RPBE": 0.0}, {"member": "NH3", "note": "With shared crowding, 0 K. The precursor's own deposition leaves 0 K of rev-vdW-DF2's window if its carbon can also become graphite with no barrier. At 400 °C rev-vdW-DF2 favours solid C after Ir(MeCp)(cod), by 0.92 eV an atom. The model keeps such atoms on top, for another dose to remove, so a real film may be less pure, or that solid. The precursor's carbon has no sink in the model's main runs, so any that stays shuts the face, and limits the growth by assumption. A lack of deposition by the precursor alone, or a window's upper end, is therefore no sign that it's stable. In the other limit, if its carbon can also become graphite with no barrier, which may be too easy, the precursor alone first goes on depositing at 325 °C in rev-vdW-DF2. Only bare C atoms and chains become graphite, so any other fragments can jam the face, and delay that by over 100 K. At 350 to 375 °C in rev-vdW-DF2; 350 °C in optB88-vdW the cycles don't settle, but swing, and their mean is given. Such swings need the model's uniform layer, and may not be real.", "rev-vdW-DF2": 50.0, "r²SCAN+rVV10": 25.0, "optB88-vdW": 75.0, "RPBE": 0.0}, {"member": "O2", "note": "With shared crowding, 0 K. The precursor's own deposition leaves 100 K of rev-vdW-DF2's window if its carbon can also become graphite with no barrier. At 300 °C rev-vdW-DF2 favours solid C after Ir(MeCp)(cod), by 0.84 eV an atom; and IrO2 after O2, by 0.42 eV an atom. The model keeps such atoms on top, for another dose to remove, so a real film may be less pure, or that solid. The precursor's carbon has no sink in the model's main runs, so any that stays shuts the face, and limits the growth by assumption. A lack of deposition by the precursor alone, or a window's upper end, is therefore no sign that it's stable. In the other limit, if its carbon can also become graphite with no barrier, which may be too easy, the precursor alone first goes on depositing at 325 °C in rev-vdW-DF2. Only bare C atoms and chains become graphite, so any other fragments can jam the face, and delay that by over 100 K. IrO2 or IrO3 leaves as fast as its vapour pressure in the model allows at 325 to 650 °C in rev-vdW-DF2; 500 to 650 °C in r²SCAN+rVV10; 350 to 650 °C in optB88-vdW. That rate is an upper bound, and the pressure can be several powers of ten off, so any etching, onset or end of growth there is unsure. At 250 °C in r²SCAN+rVV10; 225 °C in optB88-vdW the cycles don't settle, but swing, and their mean is given. Such swings need the model's uniform layer, and may not be real. Up to 400 °C the film is etched as IrO3 in only some functionals (375 to 400 °C in rev-vdW-DF2; 400 °C in optB88-vdW; 50 to 400 °C in RPBE), so that may be their error. At 50 °C that gas's vapour pressure is about 1e-21 Pa in rev-vdW-DF2, 1e-30 Pa in r²SCAN+rVV10, 1e-22 Pa in optB88-vdW and 1e2 Pa in RPBE.", "rev-vdW-DF2": 150.0, "r²SCAN+rVV10": 175.0, "optB88-vdW": 175.0, "RPBE": 0.0}, {"member": "O2 and then H2", "note": "With shared crowding, 50 K. The precursor's own deposition leaves 125 K of rev-vdW-DF2's window if its carbon can also become graphite with no barrier. At 275 °C rev-vdW-DF2 favours solid C after Ir(MeCp)(cod), by 0.97 eV an atom; and IrO2 after O2, by 0.44 eV an atom. The model keeps such atoms on top, for another dose to remove, so a real film may be less pure, or that solid. The precursor's carbon has no sink in the model's main runs, so any that stays shuts the face, and limits the growth by assumption. A lack of deposition by the precursor alone, or a window's upper end, is therefore no sign that it's stable. In the other limit, if its carbon can also become graphite with no barrier, which may be too easy, the precursor alone first goes on depositing at 325 °C in rev-vdW-DF2. Only bare C atoms and chains become graphite, so any other fragments can jam the face, and delay that by over 100 K. IrO2 or IrO3 leaves as fast as its vapour pressure in the model allows at 325 to 650 °C in rev-vdW-DF2; 500 to 650 °C in r²SCAN+rVV10; 350 to 650 °C in optB88-vdW. That rate is an upper bound, and the pressure can be several powers of ten off, so any etching, onset or end of growth there is unsure. Up to 400 °C the film is etched as IrO3 in only some functionals (375 to 400 °C in rev-vdW-DF2; 400 °C in optB88-vdW; 50 to 400 °C in RPBE), so that may be their error. At 50 °C that gas's vapour pressure is about 1e-21 Pa in rev-vdW-DF2, 1e-30 Pa in r²SCAN+rVV10, 1e-22 Pa in optB88-vdW and 1e2 Pa in RPBE.", "rev-vdW-DF2": 175.0, "r²SCAN+rVV10": 175.0, "optB88-vdW": 175.0, "RPBE": 0.0}, {"member": "O3", "note": "With shared crowding, 0 K. The precursor's own deposition leaves 100 K of rev-vdW-DF2's window if its carbon can also become graphite with no barrier. At 300 °C rev-vdW-DF2 favours solid C after Ir(MeCp)(cod), by 0.84 eV an atom; and IrO2 after O3, by 0.43 eV an atom. The model keeps such atoms on top, for another dose to remove, so a real film may be less pure, or that solid. The precursor's carbon has no sink in the model's main runs, so any that stays shuts the face, and limits the growth by assumption. A lack of deposition by the precursor alone, or a window's upper end, is therefore no sign that it's stable. In the other limit, if its carbon can also become graphite with no barrier, which may be too easy, the precursor alone first goes on depositing at 325 °C in rev-vdW-DF2. Only bare C atoms and chains become graphite, so any other fragments can jam the face, and delay that by over 100 K. IrO2 or IrO3 leaves as fast as its vapour pressure in the model allows at 325 to 650 °C in rev-vdW-DF2; 500 to 650 °C in r²SCAN+rVV10; 350 to 650 °C in optB88-vdW. That rate is an upper bound, and the pressure can be several powers of ten off, so any etching, onset or end of growth there is unsure. At 250 °C in r²SCAN+rVV10; 225 °C in optB88-vdW the cycles don't settle, but swing, and their mean is given. Such swings need the model's uniform layer, and may not be real. Up to 400 °C the film is etched as IrO3 in only some functionals (375 to 400 °C in rev-vdW-DF2; 400 °C in optB88-vdW; 50 to 400 °C in RPBE), so that may be their error. At 50 °C that gas's vapour pressure is about 1e-21 Pa in rev-vdW-DF2, 1e-30 Pa in r²SCAN+rVV10, 1e-22 Pa in optB88-vdW and 1e2 Pa in RPBE.", "rev-vdW-DF2": 150.0, "r²SCAN+rVV10": 175.0, "optB88-vdW": 175.0, "RPBE": 0.0}, {"member": "O3 and then H2", "note": "With shared crowding, 50 K. The precursor's own deposition leaves 125 K of rev-vdW-DF2's window if its carbon can also become graphite with no barrier. At 275 °C rev-vdW-DF2 favours solid C after Ir(MeCp)(cod), by 0.97 eV an atom; and IrO2 after O3, by 0.45 eV an atom. The model keeps such atoms on top, for another dose to remove, so a real film may be less pure, or that solid. The precursor's carbon has no sink in the model's main runs, so any that stays shuts the face, and limits the growth by assumption. A lack of deposition by the precursor alone, or a window's upper end, is therefore no sign that it's stable. In the other limit, if its carbon can also become graphite with no barrier, which may be too easy, the precursor alone first goes on depositing at 325 °C in rev-vdW-DF2. Only bare C atoms and chains become graphite, so any other fragments can jam the face, and delay that by over 100 K. IrO2 or IrO3 leaves as fast as its vapour pressure in the model allows at 325 to 650 °C in rev-vdW-DF2; 500 to 650 °C in r²SCAN+rVV10; 350 to 650 °C in optB88-vdW. That rate is an upper bound, and the pressure can be several powers of ten off, so any etching, onset or end of growth there is unsure. Up to 400 °C the film is etched as IrO3 in only some functionals (375 to 400 °C in rev-vdW-DF2; 400 °C in optB88-vdW; 50 to 400 °C in RPBE), so that may be their error. At 50 °C that gas's vapour pressure is about 1e-21 Pa in rev-vdW-DF2, 1e-30 Pa in r²SCAN+rVV10, 1e-22 Pa in optB88-vdW and 1e2 Pa in RPBE.", "rev-vdW-DF2": 175.0, "r²SCAN+rVV10": 175.0, "optB88-vdW": 175.0, "RPBE": 0.0}], "agreement": {"margin": 25.0, "all methods but RPBE": {"on_each_member's_sign": {"agree": 7, "disagree": 0, "too_close_to_tell": 3}, "on_each_pair's_order": {"agree": 26, "disagree": 0, "too_close_to_tell": 19}}, "all methods": {"on_each_member's_sign": {"agree": 0, "disagree": 0, "too_close_to_tell": 10}, "on_each_pair's_order": {"agree": 0, "disagree": 0, "too_close_to_tell": 45}}, "r²SCAN+rVV10 against rev-vdW-DF2": {"on_each_member's_sign": {"agree": 7, "disagree": 0, "too_close_to_tell": 3}, "on_each_pair's_order": {"agree": 26, "disagree": 0, "too_close_to_tell": 19}, "mean_difference": -5.0, "mean_absolute_difference_as_percent_of_the_mean_size": 13.6, "mean_absolute_difference_in_changes_between_members_as_percent_of_their_mean_size": 33.3}, "optB88-vdW against rev-vdW-DF2": {"on_each_member's_sign": {"agree": 8, "disagree": 0, "too_close_to_tell": 2}, "on_each_pair's_order": {"agree": 28, "disagree": 0, "too_close_to_tell": 17}, "mean_difference": 10.0, "mean_absolute_difference_as_percent_of_the_mean_size": 9.1, "mean_absolute_difference_in_changes_between_members_as_percent_of_their_mean_size": 17.4}, "RPBE against rev-vdW-DF2": {"on_each_member's_sign": {"agree": 0, "disagree": 0, "too_close_to_tell": 10}, "on_each_pair's_order": {"agree": 0, "disagree": 0, "too_close_to_tell": 45}, "mean_difference": -110.0, "mean_absolute_difference_as_percent_of_the_mean_size": 100.0, "mean_absolute_difference_in_changes_between_members_as_percent_of_their_mean_size": 100.0}}}]}